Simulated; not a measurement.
{"series": "Selective deposition: CoCp(CO)₂ [dicarbonyl(cyclopentadienyl)cobalt] on a layer of each inhibitor on bare Co(0001)", "what_changes": "the inhibitor", "about": "These values are gathered from the members' own records, and the series may have further members that aren't given here. A pair of members is compared in the methods that have both. The methods disagree on it if two put it in opposite orders, each by more than any stated margin, and it's otherwise too close to tell if one is within that margin. Signs are counted likewise. A percentage is null where the mean size is within the margin. Agreement between methods doesn't show that they're right.", "quantities": [{"quantity": "the whole precursor's adsorption energy on the full layer, in eV", "methods_and_checks": ["Plane-wave PAW DFT on slabs in the DFT code. Learned potentials proposed the structures, r²SCAN+rVV10 converged them, and any other method is a single point on those. Energies have no zero-point terms. Each member has the fastest of its searched reactions, by transition-state theory at 250 °C and 10 Pa, so the sort can change along the series. A product can fall back until its by-product leaves, or until a further step uses it up, which is assumed to take a second. An H atom that splits off an arriving molecule on a metal is assumed not to return. The layer is one packing in a small periodic cell, on an ideal slab, and a missing molecule repeats in every cell. A real layer has a range of gaps, and boundaries and dirt, and can spread aside to make room. A co-reactant can also change it, as by hydrolysing a silane's remaining ligands. So these numbers don't say whether a real film grows. No barrier in a layer has been checked against a measurement. Forty cases on layers were searched again, from another seed and with twice the effort. In r²SCAN+rVV10, 76 bound states moved by 0.06 eV on average (5% of the binding), and three were lower by 0.2 to 0.9 eV. 126 reactions' tops moved by 0.15 eV (13% of their mean distance from the gas's level): 12 were lower by 0.2 to 1.3 eV, and 14 higher by 0.2 to 1.0. So the fastest rate at 250 °C moved over a hundredfold on 17 of 75 faces. Both searches share their potentials and their rules for sites, and can miss the same path. These are calculated steps on ideal slabs, and no forecast of whether or where a film grows, even where the methods agree. A rule that we built on such steps called 22 of 50 published cases of selective deposition rightly (44%), where always saying “no selectivity” gets 25."], "members": [{"member": "AcOH [acetic acid]", "r²SCAN+rVV10": -0.38, "rev-vdW-DF2": -0.45, "optB88-vdW": -0.62}, {"member": "BuSH [butanethiol]", "r²SCAN+rVV10": -0.36, "rev-vdW-DF2": -0.3, "optB88-vdW": -0.46}, {"member": "Hacac [acetylacetone (enol)]", "r²SCAN+rVV10": -0.57, "rev-vdW-DF2": -0.47, "optB88-vdW": -0.66}, {"member": "SiMe₃(NMe₂) [(dimethylamino)trimethylsilane]", "r²SCAN+rVV10": -1.76, "rev-vdW-DF2": -1.57, "optB88-vdW": -1.62}, {"member": "aniline", "r²SCAN+rVV10": -0.8, "rev-vdW-DF2": -0.71, "optB88-vdW": -0.94}], "agreement": {"margin": 0.1, "all methods": {"on_each_member's_sign": {"agree": 5, "disagree": 0}, "on_each_pair's_order": {"agree": 8, "disagree": 0, "too_close_to_tell": 2}}, "rev-vdW-DF2 against r²SCAN+rVV10": {"on_each_member's_sign": {"agree": 5, "disagree": 0}, "on_each_pair's_order": {"agree": 8, "disagree": 0, "too_close_to_tell": 2}, "mean_difference": 0.074, "mean_absolute_difference_as_percent_of_the_mean_size": 13.2, "mean_absolute_difference_in_changes_between_members_as_percent_of_their_mean_size": 17.4}, "optB88-vdW against r²SCAN+rVV10": {"on_each_member's_sign": {"agree": 5, "disagree": 0}, "on_each_pair's_order": {"agree": 8, "disagree": 0, "too_close_to_tell": 2}, "mean_difference": -0.086, "mean_absolute_difference_as_percent_of_the_mean_size": 18.3, "mean_absolute_difference_in_changes_between_members_as_percent_of_their_mean_size": 25.2}}}, {"quantity": "the energy of the fastest reaction's top on the full layer, from the reactants, in eV", "methods_and_checks": ["Plane-wave PAW DFT on slabs in the DFT code. Learned potentials proposed the structures, r²SCAN+rVV10 converged them, and any other method is a single point on those. Energies have no zero-point terms. Each member has the fastest of its searched reactions, by transition-state theory at 250 °C and 10 Pa, so the sort can change along the series. A product can fall back until its by-product leaves, or until a further step uses it up, which is assumed to take a second. An H atom that splits off an arriving molecule on a metal is assumed not to return. The layer is one packing in a small periodic cell, on an ideal slab, and a missing molecule repeats in every cell. A real layer has a range of gaps, and boundaries and dirt, and can spread aside to make room. A co-reactant can also change it, as by hydrolysing a silane's remaining ligands. So these numbers don't say whether a real film grows. No barrier in a layer has been checked against a measurement. Forty cases on layers were searched again, from another seed and with twice the effort. In r²SCAN+rVV10, 76 bound states moved by 0.06 eV on average (5% of the binding), and three were lower by 0.2 to 0.9 eV. 126 reactions' tops moved by 0.15 eV (13% of their mean distance from the gas's level): 12 were lower by 0.2 to 1.3 eV, and 14 higher by 0.2 to 1.0. So the fastest rate at 250 °C moved over a hundredfold on 17 of 75 faces. Both searches share their potentials and their rules for sites, and can miss the same path. These are calculated steps on ideal slabs, and no forecast of whether or where a film grows, even where the methods agree. A rule that we built on such steps called 22 of 50 published cases of selective deposition rightly (44%), where always saying “no selectivity” gets 25."], "members": [{"member": "AcOH [acetic acid]", "note": "[C₂H₃O₂]* + CoCp(CO)₂ → [C₂H₃O₂]Co(C₅H₅)(CO)* + CO, where the inhibitor's group is in square brackets. It rises to its products."}, {"member": "BuSH [butanethiol]", "note": "CoCp(CO)₂ → Co(CO)₂* + C₅H₅*. Its top is a constrained structure, and no saddle. Somewhere on its path inhibitors have moved across the face, with no barrier calculated for that.", "r²SCAN+rVV10": 3.23, "rev-vdW-DF2": 3.82, "optB88-vdW": 3.63}, {"member": "Hacac [acetylacetone (enol)]", "note": "CoCp(CO)₂ → Co(C₅H₅)(CO)* + CO*. Its top is a constrained structure, and no saddle. Somewhere on its path inhibitors have moved across the face, with no barrier calculated for that.", "r²SCAN+rVV10": 0.95, "rev-vdW-DF2": 1.08, "optB88-vdW": 0.8}, {"member": "SiMe₃(NMe₂) [(dimethylamino)trimethylsilane]", "note": "CoCp(CO)₂ → Co(C₅H₅)(CO)* + CO*. Its top is a constrained structure, and no saddle.", "r²SCAN+rVV10": -1.55, "rev-vdW-DF2": -1.18, "optB88-vdW": -1.35}, {"member": "aniline", "note": "CoCp(CO)₂ → Co(C₅H₅)(CO)* + CO*. Its top is a constrained structure, and no saddle. Somewhere on its path inhibitors have moved across the face, with no barrier calculated for that.", "r²SCAN+rVV10": -0.47, "rev-vdW-DF2": -0.32, "optB88-vdW": -0.42}], "agreement": {"margin": 0.1, "all methods": {"on_each_member's_sign": {"agree": 4, "disagree": 0}, "on_each_pair's_order": {"agree": 6, "disagree": 0}}, "rev-vdW-DF2 against r²SCAN+rVV10": {"on_each_member's_sign": {"agree": 4, "disagree": 0}, "on_each_pair's_order": {"agree": 6, "disagree": 0}, "mean_difference": 0.31, "mean_absolute_difference_as_percent_of_the_mean_size": 20.0, "mean_absolute_difference_in_changes_between_members_as_percent_of_their_mean_size": 10.2}, "optB88-vdW against r²SCAN+rVV10": {"on_each_member's_sign": {"agree": 4, "disagree": 0}, "on_each_pair's_order": {"agree": 6, "disagree": 0}, "mean_difference": 0.125, "mean_absolute_difference_as_percent_of_the_mean_size": 12.9, "mean_absolute_difference_in_changes_between_members_as_percent_of_their_mean_size": 11.4}}}, {"quantity": "the whole precursor's adsorption energy on the layer with one molecule missing, in eV", "methods_and_checks": ["Plane-wave PAW DFT on slabs in the DFT code. Learned potentials proposed the structures, r²SCAN+rVV10 converged them, and any other method is a single point on those. Energies have no zero-point terms. Each member has the fastest of its searched reactions, by transition-state theory at 250 °C and 10 Pa, so the sort can change along the series. A product can fall back until its by-product leaves, or until a further step uses it up, which is assumed to take a second. An H atom that splits off an arriving molecule on a metal is assumed not to return. The layer is one packing in a small periodic cell, on an ideal slab, and a missing molecule repeats in every cell. A real layer has a range of gaps, and boundaries and dirt, and can spread aside to make room. A co-reactant can also change it, as by hydrolysing a silane's remaining ligands. So these numbers don't say whether a real film grows. No barrier in a layer has been checked against a measurement. Forty cases on layers were searched again, from another seed and with twice the effort. In r²SCAN+rVV10, 76 bound states moved by 0.06 eV on average (5% of the binding), and three were lower by 0.2 to 0.9 eV. 126 reactions' tops moved by 0.15 eV (13% of their mean distance from the gas's level): 12 were lower by 0.2 to 1.3 eV, and 14 higher by 0.2 to 1.0. So the fastest rate at 250 °C moved over a hundredfold on 17 of 75 faces. Both searches share their potentials and their rules for sites, and can miss the same path. These are calculated steps on ideal slabs, and no forecast of whether or where a film grows, even where the methods agree. A rule that we built on such steps called 22 of 50 published cases of selective deposition rightly (44%), where always saying “no selectivity” gets 25."], "members": [{"member": "AcOH [acetic acid]", "r²SCAN+rVV10": -0.49, "rev-vdW-DF2": -0.58, "optB88-vdW": -0.77}, {"member": "BuSH [butanethiol]", "r²SCAN+rVV10": -0.46, "rev-vdW-DF2": -0.27, "optB88-vdW": -0.49}, {"member": "Hacac [acetylacetone (enol)]", "r²SCAN+rVV10": -2.28, "rev-vdW-DF2": -2.11, "optB88-vdW": -2.1}, {"member": "SiMe₃(NMe₂) [(dimethylamino)trimethylsilane]", "r²SCAN+rVV10": -2.8, "rev-vdW-DF2": -2.72, "optB88-vdW": -2.72}, {"member": "aniline", "r²SCAN+rVV10": -2.73, "rev-vdW-DF2": -2.72, "optB88-vdW": -2.67}], "agreement": {"margin": 0.1, "all methods": {"on_each_member's_sign": {"agree": 5, "disagree": 0}, "on_each_pair's_order": {"agree": 8, "disagree": 0, "too_close_to_tell": 2}}, "rev-vdW-DF2 against r²SCAN+rVV10": {"on_each_member's_sign": {"agree": 5, "disagree": 0}, "on_each_pair's_order": {"agree": 8, "disagree": 0, "too_close_to_tell": 2}, "mean_difference": 0.072, "mean_absolute_difference_as_percent_of_the_mean_size": 6.2, "mean_absolute_difference_in_changes_between_members_as_percent_of_their_mean_size": 10.4}, "optB88-vdW against r²SCAN+rVV10": {"on_each_member's_sign": {"agree": 5, "disagree": 0}, "on_each_pair's_order": {"agree": 8, "disagree": 0, "too_close_to_tell": 2}, "mean_difference": 0.002, "mean_absolute_difference_as_percent_of_the_mean_size": 7.2, "mean_absolute_difference_in_changes_between_members_as_percent_of_their_mean_size": 14.9}}}, {"quantity": "the energy of the fastest reaction's top on the layer with one molecule missing, from the reactants, in eV", "methods_and_checks": ["Plane-wave PAW DFT on slabs in the DFT code. Learned potentials proposed the structures, r²SCAN+rVV10 converged them, and any other method is a single point on those. Energies have no zero-point terms. Each member has the fastest of its searched reactions, by transition-state theory at 250 °C and 10 Pa, so the sort can change along the series. A product can fall back until its by-product leaves, or until a further step uses it up, which is assumed to take a second. An H atom that splits off an arriving molecule on a metal is assumed not to return. The layer is one packing in a small periodic cell, on an ideal slab, and a missing molecule repeats in every cell. A real layer has a range of gaps, and boundaries and dirt, and can spread aside to make room. A co-reactant can also change it, as by hydrolysing a silane's remaining ligands. So these numbers don't say whether a real film grows. No barrier in a layer has been checked against a measurement. Forty cases on layers were searched again, from another seed and with twice the effort. In r²SCAN+rVV10, 76 bound states moved by 0.06 eV on average (5% of the binding), and three were lower by 0.2 to 0.9 eV. 126 reactions' tops moved by 0.15 eV (13% of their mean distance from the gas's level): 12 were lower by 0.2 to 1.3 eV, and 14 higher by 0.2 to 1.0. So the fastest rate at 250 °C moved over a hundredfold on 17 of 75 faces. Both searches share their potentials and their rules for sites, and can miss the same path. These are calculated steps on ideal slabs, and no forecast of whether or where a film grows, even where the methods agree. A rule that we built on such steps called 22 of 50 published cases of selective deposition rightly (44%), where always saying “no selectivity” gets 25."], "members": [{"member": "AcOH [acetic acid]", "note": "CoCp(CO)₂ → Co(C₅H₅)(CO)* + CO*. Its top is a constrained structure, and no saddle. Somewhere on its path inhibitors have moved across the face, with no barrier calculated for that.", "r²SCAN+rVV10": -0.05, "rev-vdW-DF2": 0.2, "optB88-vdW": -0.06}, {"member": "BuSH [butanethiol]", "note": "[C₄H₉S]* + CoCp(CO)₂ → [C₄H₉S]Co(C₅H₅)(CO)* + CO, where the inhibitor's group is in square brackets. Its top is a constrained structure, and no saddle.", "r²SCAN+rVV10": 1.09, "rev-vdW-DF2": 1.55, "optB88-vdW": 1.33}, {"member": "Hacac [acetylacetone (enol)]", "note": "CoCp(CO)₂ → Co(C₅H₅)(CO)* + CO*.", "r²SCAN+rVV10": -2.02, "rev-vdW-DF2": -1.97, "optB88-vdW": -2.01}, {"member": "SiMe₃(NMe₂) [(dimethylamino)trimethylsilane]", "note": "CoCp(CO)₂ → Co(C₅H₅)(CO)* + CO*.", "r²SCAN+rVV10": -2.72, "rev-vdW-DF2": -2.53, "optB88-vdW": -2.57}, {"member": "aniline", "note": "CoCp(CO)₂ → Co(C₅H₅)(CO)* + CO*. Its top is a constrained structure, and no saddle.", "r²SCAN+rVV10": -2.69, "rev-vdW-DF2": -2.65, "optB88-vdW": -2.65}], "agreement": {"margin": 0.1, "all methods": {"on_each_member's_sign": {"agree": 4, "disagree": 0, "too_close_to_tell": 1}, "on_each_pair's_order": {"agree": 9, "disagree": 0, "too_close_to_tell": 1}}, "rev-vdW-DF2 against r²SCAN+rVV10": {"on_each_member's_sign": {"agree": 4, "disagree": 0, "too_close_to_tell": 1}, "on_each_pair's_order": {"agree": 9, "disagree": 0, "too_close_to_tell": 1}, "mean_difference": 0.198, "mean_absolute_difference_as_percent_of_the_mean_size": 11.6, "mean_absolute_difference_in_changes_between_members_as_percent_of_their_mean_size": 10.1}, "optB88-vdW against r²SCAN+rVV10": {"on_each_member's_sign": {"agree": 4, "disagree": 0, "too_close_to_tell": 1}, "on_each_pair's_order": {"agree": 9, "disagree": 0, "too_close_to_tell": 1}, "mean_difference": 0.086, "mean_absolute_difference_as_percent_of_the_mean_size": 5.3, "mean_absolute_difference_in_changes_between_members_as_percent_of_their_mean_size": 6.2}}}]}